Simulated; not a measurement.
{"series": "Pairs of N on a site of C with a defect on a site of Si in 3C-SiC, at the charge 0", "what_changes": "the partner", "about": "These values are gathered from the members' own records, and the series may have further members that aren't given here. A pair of members is compared in the methods that have both. The methods disagree on it if two put it in opposite orders, each by more than any stated margin, and it's otherwise too close to tell if one is within that margin. Signs are counted likewise. A percentage is null where the mean size is within the margin. Agreement between methods doesn't show that they're right.", "quantities": [{"quantity": "the relaxation volume, in Å³", "methods_and_checks": ["Plane-wave PAW DFT, from supercells' stresses, with each method on its own lattice. Against measurements, and as a share of their mean size, HSE06 missed the volumes of 12 dopants in Si, Ge, GaAs and diamond by 20% on average, the pressure shifts of 16 levels in Si, Ge, GaAs and InP by 19%, and the traceless dipoles of 6 defects in Si and diamond by 26%, with every clear sign right. Most of those levels' shifts are largely the band's own. No other host was checked, and so no oxide or nitride."], "members": [{"member": "Al on a site of Si", "HSE06": 0.5, "DD-r²SCAN": 0.5, "r²SCAN": 0.5}, {"member": "B on a site of Si", "HSE06": -7.1, "DD-r²SCAN": -7.0, "r²SCAN": -7.0}, {"member": "C on a site of Si", "HSE06": -7.8, "DD-r²SCAN": -7.6, "r²SCAN": -7.7}, {"member": "a vacancy of Si", "HSE06": 0.8, "DD-r²SCAN": 0.7, "r²SCAN": 0.5}], "agreement": {"margin": 0.7, "all methods": {"on_each_member's_sign": {"agree": 2, "disagree": 0, "too_close_to_tell": 2}, "on_each_pair's_order": {"agree": 4, "disagree": 0, "too_close_to_tell": 2}}, "DD-r²SCAN against HSE06": {"on_each_member's_sign": {"agree": 2, "disagree": 0, "too_close_to_tell": 2}, "on_each_pair's_order": {"agree": 4, "disagree": 0, "too_close_to_tell": 2}, "mean_difference": 0.05, "mean_absolute_difference_as_percent_of_the_mean_size": 2.5, "mean_absolute_difference_in_changes_between_members_as_percent_of_their_mean_size": 3.0}, "r²SCAN against HSE06": {"on_each_member's_sign": {"agree": 2, "disagree": 0, "too_close_to_tell": 2}, "on_each_pair's_order": {"agree": 4, "disagree": 0, "too_close_to_tell": 2}, "mean_difference": -0.025, "mean_absolute_difference_as_percent_of_the_mean_size": 3.1, "mean_absolute_difference_in_changes_between_members_as_percent_of_their_mean_size": 3.9}}}]}